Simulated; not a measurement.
{"material": "amorphous Si₇₃Al₂₇ oxynitride with 19% N", "family": "silicate, aluminate and oxynitride glasses", "design": {"Al": 27, "Mg": 0, "Sr": 0, "La": 0, "Y": 0, "Sc": 0, "Ta": 0, "Ti": 0, "nitrogen": 19}, "nominal_atomic_percent": {"Si": 27.0, "Al": 9.99, "O": 51.03, "N": 11.97}, "method": "One small cell of this glass, which a learned potential quenched from the melt. r²SCAN in the DFT code relaxed the atoms without spin, in a cell whose volume the potential had set, and HSE06 was run on the result. A gap lies between a cell's highest filled and lowest empty levels at Γ, so tail and defect states count. The formation energy is from the elements' crystals and O₂ and N₂ molecules, with no correction. The quench is many orders of magnitude faster than any real melt's, and the glass has no hydrogen or pores, so a deposited film may be denser or lighter. This composition may crystallise, unmix or lose nitrogen when it is really melted.", "check_against_measurements": "None of these values has been checked against measurements.", "atoms_in_the_cell": {"Al": 8, "N": 10, "O": 41, "Si": 22}, "shows_crystalline_order": false, "formation_energy_ev_per_atom": -2.514, "r2scan_gap_ev": 4.165, "hse06_gap_ev": 5.137, "relaxation": {"converged": true, "steps": 6, "energy_change_ev": -0.077, "largest_force_left_ev_per_angstrom": 0.016}, "structure_from_the_learned_potential": {"cubic_cell_side_angstrom": 10.223, "positions_angstrom": {"Al": [[1.301, 3.815, 3.956], [1.359, 8.749, 8.312], [5.205, 9.418, 2.088], [0.381, 2.422, 1.498], [0.183, 0.813, 3.981], [3.652, 1.707, 4.525], [9.116, 9.03, 9.657], [4.947, 7.077, 8.435]], "N": [[2.573, 9.698, 9.35], [4.379, 7.624, 2.127], [8.935, 3.043, 8.564], [4.975, 0.144, 0.534], [2.157, 9.036, 2.137], [8.222, 4.916, 9.988], [10.18, 5.022, 4.46], [0.622, 5.712, 9.242], [1.676, 7.404, 6.987], [1.649, 6.922, 3.715]], "O": [[9.865, 9.277, 7.973], [2.418, 3.148, 5.21], [8.083, 8.326, 6.317], [7.034, 6.534, 1.88], [4.278, 3.621, 7.017], [4.296, 0.08, 3.381], [2.532, 4.142, 2.741], [6.653, 1.371, 2.033], [1.862, 4.598, 7.272], [6.917, 9.026, 2.411], [8.757, 3.151, 5.862], [6.484, 7.508, 4.433], [0.529, 8.692, 10.2], [9.999, 10.082, 5.378], [8.241, 0.752, 7.029], [0.408, 2.46, 3.285], [2.278, 6.337, 1.068], [9.149, 0.44, 2.82], [10.109, 5.973, 1.818], [0.903, 3.845, 0.742], [2.043, 0.699, 4.186], [6.517, 2.61, 10.052], [8.177, 7.599, 9.754], [5.791, 6.412, 10.1], [4.933, 8.787, 8.543], [6.033, 6.78, 7.106], [3.075, 8.559, 4.886], [3.418, 6.253, 8.664], [4.534, 1.294, 8.481], [4.275, 2.681, 1.148], [4.589, 2.89, 3.691], [7.72, 5.665, 5.427], [3.293, 5.757, 5.505], [9.393, 5.333, 7.182], [1.102, 0.97, 0.956], [6.539, 2.592, 7.241], [4.971, 4.942, 2.026], [4.516, 1.252, 5.923], [8.808, 2.419, 1.089], [8.997, 7.447, 3.493], [8.32, 0.063, 0.265]], "Si": [[8.16, 0.851, 1.644], [4.983, 2.135, 7.166], [5.296, 6.391, 1.524], [0.034, 6.371, 3.405], [2.63, 7.368, 2.267], [4.03, 3.67, 2.424], [7.484, 6.364, 0.18], [9.467, 4.776, 8.687], [2.84, 9.598, 3.636], [4.251, 10.067, 9.238], [0.957, 5.442, 0.687], [7.442, 7.711, 3.148], [9.034, 4.766, 5.685], [1.914, 6.028, 8.074], [3.051, 4.286, 6.238], [7.061, 7.077, 5.924], [2.354, 7.152, 5.351], [9.026, 9.636, 6.562], [1.679, 9.746, 0.605], [5.544, 1.711, 0.829], [8.134, 2.366, 7.169], [8.019, 3.18, 10.02]]}}, "structure_relaxed_by_dft": {"cubic_cell_side_angstrom": 10.223, "positions_angstrom": {"Al": [[1.314, 3.824, 3.96], [1.355, 8.746, 8.32], [5.211, 9.407, 2.088], [0.397, 2.43, 1.489], [0.181, 0.822, 3.975], [3.681, 1.715, 4.538], [9.106, 9.045, 9.666], [4.945, 7.097, 8.425]], "N": [[2.586, 9.682, 9.355], [4.374, 7.621, 2.116], [8.924, 3.055, 8.564], [4.993, 0.13, 0.526], [2.165, 9.033, 2.139], [8.23, 4.921, 9.984], [10.182, 5.022, 4.483], [0.625, 5.74, 9.24], [1.675, 7.396, 6.98], [1.65, 6.886, 3.699]], "O": [[9.852, 9.272, 7.972], [2.422, 3.164, 5.213], [8.092, 8.323, 6.31], [7.014, 6.513, 1.892], [4.279, 3.624, 7.022], [4.299, 0.08, 3.377], [2.518, 4.117, 2.719], [6.656, 1.376, 2.044], [1.862, 4.594, 7.287], [6.925, 9.004, 2.387], [8.747, 3.162, 5.878], [6.475, 7.54, 4.445], [0.524, 8.708, 10.19], [10.016, 10.055, 5.363], [8.25, 0.754, 7.004], [0.404, 2.473, 3.286], [2.281, 6.338, 1.054], [9.149, 0.434, 2.816], [10.116, 5.942, 1.822], [0.912, 3.839, 0.693], [2.053, 0.714, 4.165], [6.518, 2.623, 10.068], [8.169, 7.61, 9.789], [5.801, 6.422, 10.103], [4.953, 8.805, 8.512], [6.033, 6.765, 7.106], [3.063, 8.554, 4.865], [3.415, 6.278, 8.658], [4.53, 1.306, 8.498], [4.272, 2.634, 1.187], [4.604, 2.919, 3.722], [7.716, 5.676, 5.411], [3.276, 5.76, 5.514], [9.372, 5.348, 7.188], [1.113, 0.972, 0.968], [6.535, 2.57, 7.244], [4.95, 4.928, 2.004], [4.504, 1.235, 5.948], [8.812, 2.43, 1.098], [8.99, 7.435, 3.493], [8.307, 0.09, 0.255]], "Si": [[8.157, 0.867, 1.65], [4.973, 2.136, 7.177], [5.287, 6.378, 1.521], [0.032, 6.354, 3.406], [2.632, 7.364, 2.264], [4.03, 3.652, 2.434], [7.487, 6.358, 0.194], [9.472, 4.781, 8.685], [2.846, 9.613, 3.629], [4.263, 10.067, 9.232], [0.964, 5.437, 0.682], [7.434, 7.706, 3.156], [9.019, 4.772, 5.693], [1.922, 6.023, 8.068], [3.052, 4.288, 6.241], [7.055, 7.083, 5.925], [2.34, 7.148, 5.351], [9.029, 9.632, 6.552], [1.681, 9.749, 0.603], [5.549, 1.696, 0.831], [8.127, 2.362, 7.172], [8.021, 3.188, 10.025]]}}, "run_times": ["a learned potential's quench at 7 K/ps in LAMMPS, 4 melts to a run, 4 runs (400 atoms): 3,718 to 4,152 s each on 4 vCPUs (Intel Xeon).", "a learned potential's quench of 6 small cells in LAMMPS (81 atoms): 399 s on 4 vCPUs (AMD EPYC).", "r²SCAN relaxation, 6 runs (79 to 81 atoms): 15 to 29 s each on 16 vCPUs (AMD EPYC, Intel Xeon).", "r²SCAN single point, 6 runs (79 to 81 atoms): 5 to 9 s each on 16 vCPUs (AMD EPYC, Intel Xeon).", "HSE06 single point, 6 runs (79 to 81 atoms): 12 to 14 s each on 16 vCPUs (AMD EPYC)."]}